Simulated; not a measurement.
{"property": "segregation of a dopant, solute or vacancy to a planar fault", "host": "Ta", "host_structure": "bcc", "fault": "top of the slip by 1/2[1 -1 1] on (1 1 0)", "guest": "Os on a site of Ta", "series": ["Guests on sites of Ta at the top of the slip by 1/2[1 -1 1] on (1 1 0) in bcc Ta"], "definition": "A segregation energy is that of the cell with the guest at a site, less that with it at the reference, 10.6 Å from the fault's middle. A negative one means that the fault binds the guest. The crystal has slipped by 0.50 of the vector, where its energy is highest, so a negative one lowers the barrier to slip.", "method": "r²SCAN, with plane waves and PAW, in a fixed periodic cell of 108 sites, in which the faults lie 21 Å apart and the guest 9.3 Å from its images. The learned potential PET-MAD, which knows no charge, relaxed 15 starts, with the guest or its neighbours pushed off each site. r²SCAN relaxed every atom, from each ideal site, keeping each start's symmetry, with each atomic plane's centre held sideways. The plane waves faded out smoothly about a cutoff of 540 eV, with Gaussian smearing of 0.2 eV, and energies are taken to zero width. It was relaxed on 4×3×1 k-points, and its energy is on 7×6×2 (generalised). The DFT code's search for lower electronic states ran on each final structure, on the coarser mesh, and included magnetic ones. PBEsol and RPBE repeated the main sites as single points on r²SCAN's structures, at 330 and 330 eV. The structures were scaled by 0.993 for PBEsol and 1.010 for RPBE, which brings the pure host to that functional's own volume. There is no spin–orbit coupling, and no vibration or temperature. Neighbours are listed out to 3.49 Å, or to 1.22 times the nearest one's distance if that is more.", "known_errors": "These segregation energies haven't been checked against measurements. Wider or longer cells, or denser k-meshes, moved the energies of ten substitutional solutes in nonmagnetic elemental metals by 0.005 eV (5%) on average, and at most by 0.02. Larger cells weren't tried in compounds. A search with three times the starts and no symmetry changed one of 13 cases drawn at random, none of them an interstitial, by over 0.01 eV. That was Ni in TiN, by 0.06, which can leave its site in several directions. A metal's expansion is an estimate, corrected by the finer mesh's stress and a guessed stiffness, and can differ by 0.05 Å from its relaxed structure's.", "segregation_energy_on_the_site_nearest_the_fault's_middle_eV": {"r2SCAN": 0.335, "PBEsol": 0.342, "RPBE": 0.294}, "agreement": "The methods agree on the sign. They span 0.048, or 15% of their mean size.", "lowest_site_near_the_fault": {"height_ang": -5.91, "segregation_energy_eV": {"r2SCAN": 0.014, "PBEsol": 0.012, "RPBE": 0.012}}, "sites": [{"height_ang": -1.24, "segregation_energy_eV": {"r2SCAN": 0.335, "PBEsol": 0.342, "RPBE": 0.294}, "r2SCAN": {"without_the_guest": {"neighbours_ang": "6 Ta at 2.863, 2 Ta at 2.870, 2 Ta at 3.305, 2 Ta at 3.312", "bader_charge_e": -0.02}, "neighbours_ang": "1 Ta at 2.689, 1 Ta at 2.696, 2 Ta at 2.745, 2 Ta at 2.840, 1 Ta at 2.861, 1 Ta at 2.867, 2 Ta at 3.277, 1 Ta at 3.338, 1 Ta at 3.346", "move_off_the_site_ang": 0.11, "bader_charge_e": -1.87, "segregation_on_the_coarser_mesh_eV": 0.35}}, {"height_ang": -3.59, "segregation_energy_eV": {"r2SCAN": 0.176, "PBEsol": 0.168, "RPBE": 0.153}, "r2SCAN": {"without_the_guest": {"neighbours_ang": "2 Ta at 2.848, 4 Ta at 2.862, 2 Ta at 2.870, 2 Ta at 3.292, 2 Ta at 3.305, 2 Ta at 3.312", "bader_charge_e": 0.02}, "neighbours_ang": "2 Ta at 2.772, 2 Ta at 2.799, 3 Ta at 2.812, 1 Ta at 2.818, 2 Ta at 3.308, 2 Ta at 3.333, 2 Ta at 3.344", "move_off_the_site_ang": 0.02, "bader_charge_e": -1.86, "segregation_on_the_coarser_mesh_eV": 0.183}}, {"height_ang": -5.91, "segregation_energy_eV": {"r2SCAN": 0.014, "PBEsol": 0.012, "RPBE": 0.012}, "r2SCAN": {"without_the_guest": {"neighbours_ang": "2 Ta at 2.848, 4 Ta at 2.862, 2 Ta at 2.867, 2 Ta at 3.292, 4 Ta at 3.307", "bader_charge_e": 0.01}, "neighbours_ang": "2 Ta at 2.784, 3 Ta at 2.799, 3 Ta at 2.804, 2 Ta at 3.318, 2 Ta at 3.330, 2 Ta at 3.335", "move_off_the_site_ang": 0.0, "bader_charge_e": -1.89, "segregation_on_the_coarser_mesh_eV": 0.021}}, {"height_ang": -8.25, "segregation_energy_eV": {"r2SCAN": 0.001}, "r2SCAN": {"without_the_guest": {"neighbours_ang": "6 Ta at 2.862, 2 Ta at 2.867, 6 Ta at 3.306", "bader_charge_e": 0.0}, "neighbours_ang": "4 Ta at 2.796, 4 Ta at 2.799, 4 Ta at 3.331, 2 Ta at 3.338", "move_off_the_site_ang": 0.0, "bader_charge_e": -1.89, "segregation_on_the_coarser_mesh_eV": 0.014}}, {"height_ang": -10.59, "role": "the reference", "stands_at_eV": 0.0, "r2SCAN": {"without_the_guest": {"neighbours_ang": "8 Ta at 2.862, 6 Ta at 3.305", "bader_charge_e": 0.0}, "neighbours_ang": "8 Ta at 2.797, 4 Ta at 3.332, 2 Ta at 3.337", "move_off_the_site_ang": 0.0, "bader_charge_e": -1.89}}], "change_in_the_fault's_energy_for_each_percent_of_those_sites_mJ_per_m2": {"about": "It's an estimate for dilute guests spread at random, with no segregation. One part sums the energies on the 6 atomic planes of Ta nearest the fault, and is uncertain by about 0.6, from the reference alone. The other is from the fault's own stress, as each per cent changes the lattice by −0.098%, taken as alike along all axes.", "r2SCAN": 20.6, "its_parts": {"from_the_sites": 21.8, "from_the_lattice": -1.1}}, "relaxation_volume_at_the_reference_from_the_cell's_pressure_r2SCAN_ang3": -5.4, "clean_fault_r2SCAN": {"energy_mJ_per_m2": 765, "expansion_along_the_normal_ang": 0.14, "volume_for_each_site_ang3": 18.17}, "perfect_crystal_r2SCAN": {"space_group": "Im-3m (229)", "unstrained_cell_to_which_the_indices_refer": {"a_ang": 3.305, "b_ang": 3.305, "c_ang": 3.305, "alpha": 90.0, "beta": 90.0, "gamma": 90.0}, "bulk_modulus_at_fixed_shape_and_sites_GPa": 200}, "structures_r2SCAN": {"about": "The atoms are those nearest the guest, in Å from it, with z along the fault's normal.", "cell_ang": [[7.633, -5.397, 0.0], [1.908, 10.794, 0.0], [-1.431, 0.0, 21.175]], "at_a_height_of_-1.24_ang": ["Os 0.000 0.000 0.000", "Ta -0.923 2.523 0.119", "Ta 0.917 -2.532 0.119", "Ta 0.945 1.323 -2.210", "Ta -0.948 -1.331 -2.208", "Ta 2.837 0.019 0.068", "Ta -2.840 -0.028 0.066", "Ta -1.382 -0.017 2.505", "Ta 1.383 0.005 2.511", "Ta -1.929 1.356 -2.273", "Ta 1.927 -1.365 -2.273", "Ta 1.926 2.724 0.129", "Ta -1.928 -2.731 0.132", "Ta 0.478 2.748 2.607", "Ta -0.482 -2.767 2.610", "Ta 2.374 -2.718 2.572", "Ta -2.380 2.717 2.572", "Ta 0.000 -0.005 -4.558", "Ta 0.001 4.027 -2.218", "Ta -0.004 -4.033 -2.216", "Ta 3.816 1.347 -2.226", "Ta -3.820 -1.357 -2.225", "Ta -3.819 2.693 0.108", "Ta -4.250 0.000 2.576", "Ta 3.336 2.685 2.599", "Ta -3.343 -2.691 2.598", "Ta -0.482 1.342 4.912", "Ta 0.481 -1.352 4.913"], "at_the_reference": ["Os 0.000 0.000 0.000", "Ta 0.934 1.321 2.280", "Ta 0.933 1.321 -2.280", "Ta -0.933 -1.321 2.280", "Ta -0.934 -1.321 -2.280", "Ta 2.797 -0.005 -0.001", "Ta -2.797 0.005 0.001", "Ta -0.936 2.638 0.000", "Ta 0.936 -2.638 0.000", "Ta -1.924 1.362 2.355", "Ta -1.925 1.361 -2.355", "Ta 1.925 -1.361 2.355", "Ta 1.924 -1.362 -2.355", "Ta 1.927 2.724 0.000", "Ta -1.927 -2.724 0.000", "Ta 0.000 0.000 -4.658", "Ta 0.000 0.000 4.658", "Ta 3.807 1.344 2.323", "Ta -3.807 -1.344 -2.323", "Ta -0.002 4.038 2.324", "Ta -0.003 4.038 -2.324", "Ta 0.003 -4.038 2.324", "Ta 0.002 -4.038 -2.324", "Ta 3.808 1.345 -2.324", "Ta -3.808 -1.345 2.324", "Ta 3.816 -2.699 0.000"]}, "run_times": ["r²SCAN relaxation of the perfect crystal, in the DFT code (1 atoms): 18 s on 8 vCPUs (AMD EPYC).", "r²SCAN single points of the perfect crystal, in the DFT code (9 atoms): 131 s on 8 vCPUs (AMD EPYC).", "r²SCAN relaxations and single points along a slip, in the DFT code (9 atoms): 742 s on 16 vCPUs (AMD EPYC).", "a search of a guest's sites and forms on the learned potential PET-MAD (108 atoms): 28 s on 16 vCPUs (AMD EPYC).", "r²SCAN runs of the wide cell without a guest, in the DFT code, 2 runs (108 atoms): 716 to 974 s each on 16 vCPUs (AMD EPYC, Intel Xeon).", "r²SCAN relaxation and single point of a guest at one site, in the DFT code, 4 runs (108 atoms): 96 to 116 s each on one H100.", "r²SCAN relaxation and single point of a guest at one site, in the DFT code (108 atoms): 10,575 s on 16 vCPUs (Intel Xeon).", "PBEsol search for the perfect crystal's volume, in the DFT code (1 atoms): 7 s on 8 vCPUs (AMD EPYC).", "PBEsol single points on r²SCAN's structures, in the DFT code, 4 runs (108 atoms): 1,161 to 1,589 s each on 16 vCPUs (AMD EPYC, Intel Xeon, Intel Xeon 6975P-C).", "RPBE search for the perfect crystal's volume, in the DFT code (1 atoms): 6 s on 8 vCPUs (AMD EPYC).", "RPBE single points on r²SCAN's structures, in the DFT code, 4 runs (108 atoms): 1,213 to 2,785 s each on 16 vCPUs (AMD EPYC, AMD EPYC 9755, Intel Xeon, Intel Xeon 6975P-C)."]}